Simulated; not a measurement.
{"material": "Fm-3m Au(100) on P4/nmm LaSF(001)", "family": "metals on semiconductors and insulators", "design": {"substrate": "LaSF", "film": "Au", "fit": 1}, "method": "One abrupt interface between two stoichiometric slabs in vacuum, at 0 K, with the film strained to the substrate. Each crystal was relaxed beforehand in r²SCAN+rVV10 in VASP. The learned potential PET-MAD ranked its faces and endings, and with D3 chose the arrangement, and but for a ferromagnet set the film's thinning and inner displacements and each slab's far face, which DFT holds as they are. r²SCAN+rVV10 in our DFT code (PAW, 480 eV, dipole correction) relaxed up to 6 Å on each side of the interface, and the same atoms of each slab alone, for up to three pairs of endings. The values are those of the pair with the highest work of separation less what its two cuts cost in the potential. Band edges are those of the unstrained bulk crystals in HSE06, plus any spin–orbit shift from r²SCAN in VASP, lined up by the atoms' potentials in each slab's middle, and followed to the interface along any field there.", "check_against_measurements": {"summary": "The barriers were compared with published measurements on 249 pairs, whatever face was measured and with a pair's two barriers related by its measured gap, and were 0.45 eV off for electrons and 0.53 for holes (root mean square), with the largest misses on wide gaps. Their differences between two substrates under one metal beat predicting none, though for electrons only narrowly without the gaps of over 5 eV, but those between two metals on one substrate didn't: they were 0.44 eV off against 0.38, though 70% of those measured at 0.2 eV or more had the right sign. The works were compared with those of 62 pairs, mostly from liquid drops on ceramics or glass and then raised by 28% (the median by which the solid metals' calculated surface energies exceed their liquids' measured surface tensions), and were 0.76 J/m² too high on average, most of all on nitrides, SiC and diamond, and their differences were worse than predicting none (1.04 against 0.54 J/m²). The dipole is unchecked. Where two metals' barriers were calculated to differ by 0.65 eV or more, the measured difference was typically a third of that, so a ranking of metals is the calculation's, and may not hold in real contacts. The 25 electron barriers that were calculated at 0.6 eV or less, with 1.5 eV or more for holes, were 0.5 eV too low on average. About a fifth of the library was added after this comparison: most of its magnets, ordered alloys and semimetals, every crystal of over 24 atoms, and those with Pr, Nd or a noble gas. Eleven electron barriers with those metals, seven of them Cr's, were then 0.77 eV off, or 0.43 without Cr on BN, which was 2.2 eV too low. Three more were stopped unfinished.", "properties": {"electron barrier": {"bar": "missed, with an error in a change of substrate of 0.63 eV, against a bar of 0.40 and 1.31 for predicting no change", "least_change_taken_as_resolved": "0.65 eV"}, "hole barrier": {"bar": "missed, with an error in a change of substrate of 0.80 eV, against a bar of 0.40 and 1.71 for predicting no change", "least_change_taken_as_resolved": "0.8 eV"}}, "failed": {"a barrier's change between two metals on one substrate": "an error of 0.44 eV, against a bar of 0.40 and 0.38 for predicting no change", "work of separation": "an error in a change of 1.04 J/m², against a bar of 0.45 and 0.54 for predicting no change"}}, "warnings": ["Nothing tests whether the two crystals would react, or whether this interface could be grown. Other faces, endings or oxygen contents can give very different values."], "caution": "Some of these results are doubtful; see the notes after them.", "substrate": {"formula": "LaSF", "space_group": "P4/nmm", "lattice_lengths_A": [4.039, 4.039, 6.932], "face": "(001)", "cells_in_the_ending": 1, "outer_planes_before_relaxing": "S, La at 0.8 Å, F₂ at 2.4 Å", "hse06_gap_eV": 2.35, "spin_orbit_coupling_included": true, "bare_ionisation_energy_eV": 7.01, "bare_electron_affinity_eV": 4.66}, "film": {"formula": "Au", "space_group": "Fm-3m", "lattice_lengths_A": [4.112, 4.112, 4.112], "face": "(100)", "cells_in_the_ending": 1, "outer_planes_before_relaxing": "Au, Au at 2.1 Å", "bare_work_function_eV": 5.15}, "fit": "2 cells of Au(100) on 1 of LaSF(001), with [010] along [100], in 16.3 Å² and 30 atoms; the film is strained by −1.8% and −1.8% in the plane and +2.7% along its normal", "values": {"electron_barrier_eV": 0.01, "hole_barrier_eV": 2.34, "work_of_separation_J_per_m2": 1.02, "shortest_distance_across_A": 2.49, "interface_dipole_eV": 0.48}, "standard_errors": {"electron_barrier_eV": 0.2, "hole_barrier_eV": 0.2}, "definitions": {"electron_barrier_eV": "The substrate's conduction edge less the Fermi level.", "hole_barrier_eV": "The Fermi level less the substrate's valence edge.", "work_of_separation_J_per_m2": "The energy to part the interface into two relaxed slabs, with the film still strained.", "shortest_distance_across_A": "The shortest distance between an atom of the substrate and one of the film.", "interface_dipole_eV": "How far joining raises the film's levels against the substrate's, from where a common vacuum level puts them.", "standard_errors": "Rough allowances for tied endings, a field in a slab or charge in r²SCAN's bands. They aren't statistical, and leave out the method's own error."}, "search": ["the learned potential PET-MAD, with D3's dispersion, relaxed 32 placings, and has a work of separation of 1.06 J/m² for this one", "LaSF ends, before relaxing and in one cell of its face, in S, La at 0.8 Å, F₂ at 2.4 Å"], "other_endings": [], "bonding": "shortest distance across 2.49 Å (Au–S, the film's atom first); contacts within 1.17 times their covalent radii and 0.7 Å of both atoms' shortest: Au–S 6.1 per nm² at 2.49 Å, Au–La 6.1 per nm² at 3.28 Å", "structure": {"cell_A": [[4.039, 0.0, 0.0], [0.0, 4.039, 0.0], [0.0, 0.0, 46.08]], "symbols": "S La F F La S S La F F La S S La F F La S Au Au Au Au Au Au Au Au Au Au Au Au", "substrate_atoms": 18, "positions_from_the_learned_potential_A": [[2.02, 0.0, 7.12], [0.0, 2.01, 8.01], [0.01, 4.03, 9.63], [2.02, 2.02, 9.63], [2.02, 4.04, 11.24], [0.0, 2.02, 12.06], [2.02, 0.0, 14.16], [0.0, 2.02, 14.99], [0.0, 0.0, 16.58], [2.02, 2.02, 16.58], [2.02, 0.0, 18.17], [0.0, 2.02, 18.99], [2.02, 0.0, 21.1], [0.01, 2.02, 21.89], [0.0, 4.04, 23.53], [2.03, 2.02, 23.53], [2.01, 0.01, 25.1], [0.0, 2.03, 25.91], [0.28, 3.81, 38.96], [0.28, 1.79, 36.85], [0.28, 3.82, 34.72], [0.28, 1.79, 32.59], [0.29, 3.8, 30.49], [0.32, 1.74, 28.35], [2.3, 1.79, 38.96], [2.29, 3.81, 36.85], [2.3, 1.8, 34.72], [2.3, 3.81, 32.62], [2.3, 1.78, 30.49], [2.32, 3.78, 28.41]], "relaxed_positions_A": [[2.02, 0.0, 7.12], [0.0, 2.01, 8.01], [0.01, 4.03, 9.63], [2.02, 2.02, 9.63], [2.02, 4.04, 11.24], [0.0, 2.02, 12.06], [2.02, 0.0, 14.16], [0.0, 2.02, 14.99], [0.0, 0.0, 16.58], [2.02, 2.02, 16.58], [2.02, 0.0, 18.17], [0.0, 2.02, 18.99], [2.02, 0.0, 21.1], [0.01, 2.01, 21.92], [0.01, 4.03, 23.51], [2.04, 2.01, 23.51], [2.03, -0.01, 25.11], [0.02, 2.0, 25.89], [0.24, 3.84, 39.0], [0.24, 1.82, 36.89], [0.24, 3.84, 34.76], [0.24, 1.83, 32.61], [0.23, 3.85, 30.51], [0.25, 1.81, 28.36], [2.26, 1.82, 39.0], [2.26, 3.84, 36.89], [2.26, 1.82, 34.76], [2.26, 3.84, 32.67], [2.25, 1.83, 30.51], [2.26, 3.84, 28.38]], "largest_force_eV_per_A": 0.039}, "notes_on_the_results": {"known_limit": "Against measurements of liquid metals on crystals with a gap, this method's works of separation did worse than predicting no change. They are those of ideal, clean faces, and can be many times the measured ones, above all on diamond, SiC and nitrides. ", "warnings": ["The Fermi level has reached r²SCAN's own conduction band, whose carriers hold it back, so the barriers are less sure. The edges are read just behind the relaxed atoms."]}, "run_times": ["structure search with the learned potential PET-MAD and D3 (30 atoms): 66 s on 16 vCPUs (AMD EPYC).", "r²SCAN+rVV10 potentials and edges of a bulk crystal in our DFT code (6 atoms): 9 s on 16 vCPUs (Intel Xeon).", "HSE06 band edges of a bulk crystal in our DFT code (6 atoms): 19 s on 16 vCPUs (Intel Xeon).", "r²SCAN+rVV10 relaxation of a slab in our DFT code, 3 runs (12 to 30 atoms): 16 to 55 s each on 16 vCPUs (AMD EPYC).", "r²SCAN+rVV10 single point of a slab in our DFT code, 3 runs (12 to 30 atoms): 11 to 40 s each on 16 vCPUs (AMD EPYC, Intel Xeon)."]}